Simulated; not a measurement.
{"material": "I4/mcm Mo₅Si₃(100) on Pnma Sr₂Si(100)", "family": "metals on semiconductors and insulators", "design": {"substrate": "Sr2Si", "film": "Mo5Si3", "fit": 1}, "method": "One abrupt interface between two stoichiometric slabs in vacuum, at 0 K, with the film strained to the substrate. Indices are on the axes of each space group's standard setting. Each crystal was relaxed beforehand in r²SCAN+rVV10 in VASP. The learned potential PET-MAD ranked its faces and endings, and with D3 chose the arrangement, and but for magnetic metals and some other magnets set the film's thinning and inner displacements and each slab's far face, which DFT holds as they are. r²SCAN+rVV10 in our DFT code (PAW, 480 eV, dipole correction) relaxed up to 6 Å on each side of the interface, and the same atoms of each slab alone, for up to three pairs of endings. The values are those of the pair with the highest work of separation less the cost of its two cuts, which is the potential's less what the bare slabs gain in DFT. Band edges are those of the unstrained bulk crystals in HSE06, plus any spin–orbit shift from r²SCAN in VASP, lined up by the atoms' potentials in each slab's middle, and followed to the interface along any field there.", "check_against_measurements": {"summary": "The barriers were compared with published measurements on 249 pairs, whatever face was measured and with a pair's two barriers related by its measured gap, and were 0.45 eV off for electrons and 0.53 for holes (root mean square), with the largest misses on wide gaps. Their differences between two substrates under one metal beat predicting none, though for electrons only narrowly without the gaps of over 5 eV, but those between two metals on one substrate didn't: they were 0.44 eV off against 0.38, though 70% of those measured at 0.2 eV or more had the right sign. The works were compared with those of 62 pairs, mostly from liquid drops on ceramics or glass and then raised by 28% (the median by which the solid metals' calculated surface energies exceed their liquids' measured surface tensions), and were 0.76 J/m² too high on average, most of all on nitrides, SiC and diamond, and their differences were worse than predicting none (1.04 against 0.54 J/m²). The dipole is unchecked. Where two metals' barriers were calculated to differ by 0.65 eV or more, the measured difference was typically a third of that, so a ranking of metals is the calculation's, and may not hold in real contacts. The 25 electron barriers that were calculated at 0.6 eV or less, with 1.5 eV or more for holes, were 0.5 eV too low on average. About a fifth of the library was added after this comparison: most of its magnets, ordered alloys and semimetals, every crystal of over 24 atoms, and those with Pr, Nd or a noble gas. Eleven electron barriers with those metals, seven of them Cr's, were then 0.77 eV off, or 0.43 without Cr on BN, which was 2.2 eV too low. Three more were stopped unfinished.", "properties": {"electron barrier": {"bar": "missed, with an error in a change of substrate of 0.63 eV, against a bar of 0.40 and 1.31 for predicting no change", "least_change_taken_as_resolved": "0.65 eV"}, "hole barrier": {"bar": "missed, with an error in a change of substrate of 0.80 eV, against a bar of 0.40 and 1.71 for predicting no change", "least_change_taken_as_resolved": "0.8 eV"}}, "failed": {"a barrier's change between two metals on one substrate": "an error of 0.44 eV, against a bar of 0.40 and 0.38 for predicting no change", "work of separation": "an error in a change of 1.04 J/m², against a bar of 0.45 and 0.54 for predicting no change"}}, "known_limit": "Against measurements of liquid metals on crystals with a gap, this method's works of separation did worse than predicting no change. They are those of ideal, clean faces, and can be many times the measured ones, above all on diamond, SiC and nitrides.", "warnings": ["Nothing tests how far the two crystals would react in time, or whether this interface could be grown. Other faces, endings or oxygen contents can give very different values."], "substrate": {"formula": "Sr2Si", "space_group": "Pnma", "lattice_lengths_A": [8.091, 5.12, 9.56], "face": "(100)", "cells_in_the_ending": 1, "outer_planes_before_relaxing": "Sr, Sr at 1.1 Å, Si₂ at 1.9 Å, Sr at 2.7 Å", "on_the_relaxed_bare_face": "each element's outermost atom lies at a depth of 0.0 Å for Sr and 1.2 Å for Si", "hse06_gap_eV": 0.79, "r2scan_rvv10_gap_without_spin_orbit_coupling_eV": 0.59, "spin_orbit_coupling_included": true, "bare_ionisation_energy_eV": 2.44, "bare_electron_affinity_eV": 1.65}, "film": {"formula": "Mo5Si3", "space_group": "I4/mcm", "lattice_lengths_A": [9.634, 9.634, 4.892], "face": "(100)", "cells_in_the_ending": 1, "outer_planes_before_relaxing": "Mo₂, Si₂ at 1.0 Å, Mo₂ at 1.9 Å, Mo₂Si₂ at 2.7 Å", "on_the_relaxed_bare_face": "each element's outermost atom lies at a depth of 0.0 Å for Mo and 0.5 Å for Si", "note": "The lattice lengths are the unstrained crystal's, and the bare levels the strained film's.", "bare_work_function_eV": 4.03}, "fit": "1 cell of Mo₅Si₃(100) on 1 of Sr₂Si(100), with [001] along [010], in 49.0 Å² and 84 atoms; the film is strained by +4.7% and −0.8% in the plane and −0.9% along its normal", "values": {"electron_barrier_eV": 0.23, "hole_barrier_eV": 0.56, "work_of_separation_J_per_m2": 2.08, "shortest_distance_across_A": 2.52, "interface_dipole_eV": 2.16}, "standard_errors": {}, "definitions": {"electron_barrier_eV": "The substrate's conduction edge less the Fermi level.", "hole_barrier_eV": "The Fermi level less the substrate's valence edge.", "work_of_separation_J_per_m2": "The energy to part the interface into two relaxed slabs, with the film still strained.", "shortest_distance_across_A": "The shortest distance between an atom of the substrate and one of the film.", "interface_dipole_eV": "How far joining raises the film's levels against the substrate's, from where a common vacuum level puts them."}, "search": ["the learned potential PET-MAD, with D3's dispersion, relaxed 30 placings of 3 pairs of endings, and has a work of separation of 2.13 J/m² for this one", "Sr₂Si ends, before relaxing and in one cell of its face, in Sr, Sr at 1.1 Å, Si₂ at 1.9 Å, Sr at 2.7 Å", "Mo₅Si₃ ends, before relaxing and in one cell of its face, in Mo₂, Si₂ at 1.0 Å, Mo₂ at 1.9 Å, Mo₂Si₂ at 2.7 Å"], "other_endings": ["in the same DFT with Mo₅Si₃ ending in Mo₂, Mo₂Si₂ at 0.7 Å, Mo₂ at 1.5 Å, Si₂ at 2.4 Å, which ranks 0.20 J/m² behind: electron barrier 0.30 eV, hole barrier 0.49 eV, dipole +2.43 eV and work of separation 2.07 J/m², with a bare work function of 4.38 eV for Mo₅Si₃ and Mo–Si nearest across (its joined cell's furthest atom, of Sr, moved 1.33 Å; less sure, for a rearranged joined cell)", "in the same DFT with Mo₅Si₃ ending in Si₂, Mo₂ at 0.5 Å, Mo₂ at 1.0 Å, Si₂ at 1.6 Å, which ranks 0.67 J/m² behind: electron barrier −0.02 eV, hole barrier 0.81 eV, dipole +2.95 eV and work of separation 1.59 J/m², with a bare work function of 4.58 eV for Mo₅Si₃ and Si–Si nearest across (its joined cell's furthest atom, of Sr, moved 1.19 Å; less sure, for charge in r²SCAN's own bands and a negative barrier)"], "bonding": "shortest distance across 2.52 Å (Mo–Si, the film's atom first); contacts within 1.17 times their covalent radii and 0.7 Å of both atoms' shortest: Mo–Si 4.1 per nm² at 2.52–2.85 Å, Si–Sr 10.2 per nm² at 3.02–3.22 Å, Mo–Sr 6.1 per nm² at 3.48–3.50 Å", "structure": {"cell_A": [[5.12, 0.0, 0.0], [0.0, 9.56, 0.0], [0.0, 0.0, 51.2]], "symbols": "Sr Sr Si Si Sr Sr Sr Sr Si Si Sr Sr Sr Sr Si Si Sr Sr Sr Sr Si Si Sr Sr Sr Sr Si Si Sr Sr Sr Sr Si Si Sr Sr Mo Mo Si Si Mo Mo Mo Mo Si Si Mo Mo Si Si Mo Mo Mo Mo Si Si Mo Mo Mo Mo Si Si Mo Mo Si Si Mo Mo Mo Mo Si Si Mo Mo Mo Mo Si Si Mo Mo Si Si Mo Mo", "substrate_atoms": 36, "positions_from_the_learned_potential_A": [[1.28, 7.68, 6.63], [1.28, 3.75, 7.13], [3.84, 5.83, 7.9], [1.28, 0.95, 8.32], [3.84, 8.96, 8.98], [3.85, 3.1, 9.96], [1.29, 6.44, 10.3], [1.28, 0.73, 11.47], [3.84, 8.58, 12.18], [1.28, 3.8, 12.24], [3.84, 5.52, 13.0], [3.84, 1.68, 14.08], [1.28, 7.88, 14.39], [1.28, 4.04, 15.46], [3.84, 5.76, 16.22], [1.28, 0.98, 16.28], [3.84, 8.82, 17.05], [3.84, 3.1, 18.12], [1.28, 6.46, 18.43], [1.28, 0.74, 19.51], [3.84, 8.58, 20.27], [1.28, 3.8, 20.33], [3.84, 5.52, 21.09], [3.84, 1.68, 22.17], [1.28, 7.88, 22.48], [1.28, 4.04, 23.55], [3.84, 5.76, 24.32], [1.28, 0.98, 24.37], [3.84, 8.84, 24.91], [3.84, 2.61, 26.08], [1.28, 6.78, 26.31], [1.28, 0.45, 28.49], [3.84, 8.59, 27.92], [1.28, 3.83, 28.38], [3.84, 5.5, 28.01], [3.84, 2.56, 30.0], [1.28, 7.45, 44.57], [3.84, 6.05, 44.57], [3.85, 8.46, 43.96], [1.28, 5.04, 43.96], [3.84, 4.17, 42.96], [1.28, 9.33, 42.96], [2.56, 6.75, 42.27], [0.0, 6.75, 42.27], [2.56, 1.97, 42.49], [5.12, 1.97, 42.48], [3.84, 9.4, 41.6], [1.28, 4.1, 41.6], [3.84, 5.13, 40.67], [1.29, 8.37, 40.67], [3.84, 2.63, 40.2], [1.28, 1.31, 40.21], [1.28, 6.02, 39.66], [3.84, 7.48, 39.66], [1.28, 3.59, 39.13], [3.84, 0.35, 39.13], [1.28, 8.89, 38.27], [3.84, 4.6, 38.27], [0.0, 1.97, 37.54], [2.56, 1.97, 37.54], [0.0, 6.75, 37.54], [2.56, 6.75, 37.54], [1.28, 4.61, 36.81], [3.84, 8.89, 36.81], [1.28, 0.37, 35.95], [3.84, 3.58, 35.94], [1.29, 7.48, 35.42], [3.84, 6.02, 35.41], [3.84, 1.28, 34.9], [1.28, 2.66, 34.89], [3.84, 8.37, 34.42], [1.27, 5.14, 34.41], [3.84, 4.11, 33.46], [1.28, 9.38, 33.49], [2.55, 6.77, 32.85], [0.01, 6.77, 32.84], [2.55, 1.96, 32.7], [0.02, 1.96, 32.7], [3.85, 9.35, 32.14], [1.29, 4.17, 32.13], [3.84, 5.32, 31.16], [1.29, 8.29, 31.15], [1.28, 5.76, 30.34], [3.85, 7.76, 30.28]], "relaxed_positions_A": [[1.28, 7.68, 6.63], [1.28, 3.75, 7.13], [3.84, 5.83, 7.9], [1.28, 0.95, 8.32], [3.84, 8.96, 8.98], [3.85, 3.1, 9.96], [1.29, 6.44, 10.3], [1.28, 0.73, 11.47], [3.84, 8.58, 12.18], [1.28, 3.8, 12.24], [3.84, 5.52, 13.0], [3.84, 1.68, 14.08], [1.28, 7.88, 14.39], [1.28, 4.04, 15.46], [3.84, 5.76, 16.22], [1.28, 0.98, 16.28], [3.84, 8.82, 17.05], [3.84, 3.1, 18.12], [1.28, 6.46, 18.43], [1.28, 0.74, 19.51], [3.84, 8.58, 20.27], [1.28, 3.8, 20.33], [3.84, 5.52, 21.09], [3.84, 1.68, 22.17], [1.28, 7.88, 22.48], [1.28, 4.04, 23.55], [3.84, 5.76, 24.32], [1.28, 0.98, 24.37], [3.84, 8.84, 24.95], [3.84, 2.64, 26.09], [1.28, 6.73, 26.31], [1.28, 0.47, 28.42], [3.84, 8.56, 27.96], [1.28, 3.83, 28.3], [3.84, 5.5, 28.08], [3.84, 2.54, 29.99], [1.28, 7.47, 44.62], [3.84, 6.07, 44.62], [3.85, 8.48, 44.02], [1.28, 5.06, 44.02], [3.84, 4.19, 43.02], [1.28, 9.35, 43.02], [2.56, 6.77, 42.33], [0.0, 6.77, 42.33], [2.56, 1.99, 42.54], [5.12, 1.99, 42.54], [3.84, 9.42, 41.66], [1.28, 4.12, 41.65], [3.84, 5.15, 40.73], [1.29, 8.39, 40.73], [3.84, 2.65, 40.26], [1.28, 1.33, 40.26], [1.28, 6.04, 39.72], [3.84, 7.5, 39.72], [1.28, 3.61, 39.18], [3.84, 0.37, 39.18], [1.28, 8.91, 38.33], [3.84, 4.62, 38.33], [0.0, 1.99, 37.6], [2.56, 1.99, 37.6], [0.0, 6.77, 37.6], [2.56, 6.77, 37.6], [1.28, 4.63, 36.87], [3.84, 8.91, 36.87], [1.28, 0.4, 36.02], [3.84, 3.57, 36.01], [1.28, 7.52, 35.49], [3.84, 6.02, 35.47], [3.84, 1.29, 34.95], [1.28, 2.69, 34.97], [3.84, 8.36, 34.45], [1.28, 5.18, 34.45], [3.84, 4.13, 33.55], [1.28, 9.37, 33.56], [2.55, 6.79, 32.86], [0.01, 6.79, 32.86], [2.54, 1.96, 32.73], [0.02, 1.96, 32.73], [3.84, 9.36, 32.18], [1.28, 4.17, 32.18], [3.84, 5.31, 31.19], [1.28, 8.32, 31.15], [1.28, 5.73, 30.42], [3.84, 7.8, 30.36]], "largest_force_eV_per_A": 0.044}, "run_times": ["structure search with the learned potential PET-MAD and D3 (84 atoms): 251 s on 16 vCPUs (AMD EPYC).", "r²SCAN+rVV10 potentials and edges of a bulk crystal in our DFT code (12 atoms): 6 s on 16 vCPUs (AMD EPYC).", "HSE06 band edges of a bulk crystal in our DFT code (12 atoms): 10 s on 16 vCPUs (AMD EPYC).", "r²SCAN+rVV10 relaxation of a slab in our DFT code, 7 runs (36 to 84 atoms): 47 to 268 s each on 16 vCPUs (AMD EPYC, Intel Xeon).", "r²SCAN+rVV10 single point of a slab in our DFT code, 7 runs (36 to 84 atoms): 34 to 186 s each on 16 vCPUs (AMD EPYC, Intel Xeon)."]}